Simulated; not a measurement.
{"property": "how strain changes a point defect's energies", "host": "4H-SiC", "formula": "SiC", "defect": "Sc on a site of Si paired with vanadium on a site of Si", "symbol": "Sc_Si–V_Si", "method": "Plane-wave PAW DFT, in a supercell of 400 sites with one k-point at Γ, Gaussian smearing of 0.01 eV and no symmetry, at 0 K and without vibrations, dispersion or spin–orbit coupling. Each charge starts from its own lowest site, structure and spin, which a search of many sites, rebonded shapes and random moves had found in r²SCAN and HSE06, without strain and with an older build. HSE06 relaxed the atoms to 0.005 eV/Å without strain, and to 0.01 at each strain of the series. DD-r²SCAN, r²SCAN and HSEsol each moved the atoms again, without strain. Each method has its own lattice and elastic constants, and its cutoff's middle is 390 eV in HSE06, 450 eV in DD-r²SCAN, 450 eV in r²SCAN and 570 eV in HSEsol. DD-r²SCAN is a dielectric-dependent global hybrid on r²SCAN, whose 15.1% of exact exchange is the inverse of r²SCAN's optical permittivity. G₀W₀ gives only the slope of the host's gap, on r²SCAN's orbitals and lattice and among 6×6×2 k-points. Each relaxed cell was searched for lower electronic states, with an open shell's net spin held. A strained one starts from the unstrained structure and magnetic order, so another form may come lower under strain. Dipoles come from the stress less the perfect supercell's, averaged over the defect's own symmetry. Charged formation energies have Kumagai and Oba's correction, with r²SCAN's static permittivity and its slope in the strain. Their dipoles take the band edge's own slope, in place of the program's estimated offset.", "known_error": "Against measurements, and as a share of their mean size, HSE06 missed the volumes of 12 dopants in Si, Ge, GaAs and diamond by 20% on average, the pressure shifts of 16 levels in Si, Ge, GaAs and InP by 19%, and the traceless dipoles of 6 defects in Si and diamond by 26%, with every clear sign right. Most of those levels' shifts are largely the band's own. No other host was checked, and so no oxide or nitride.", "definitions": "Strain and stress are positive in tension. The conventional cell's a lies along x and its b in the plane of x and y, and tensors are listed as xx, yy, zz, yz, xz and xy. The elastic dipole is minus the formation energy's slope in the strain, with the atoms' chemical potentials fixed. The relaxation volume is that energy's slope in the pressure, where 1 Å³ is 6.24 meV/GPa. It's the crystal's change of volume at a fixed number of sites. An atom's listed neighbours are only its nearest, and may leave out bonds that are over about a tenth longer. A charged defect's values depend on where its electrons go, and have the Fermi level tied to the valence band's top unless they name the conduction band. Where a strain splits either edge, dipoles and slopes take its mean, while the series takes the highest valence state and the lowest conduction one. Under biaxial strain the crystal is a film on the named plane with a free face, and under uniaxial stress a bar along the named direction with free sides, both by linear elasticity. Slopes are for the printed orientation under each equivalent plane or direction. The series takes at each sign the one that lowers the energy most, as if the defect could turn. Each charge is oriented and turned by itself, so the difference of two charges' printed slopes needn't be a level's. The values hold only for the printed form and its copies under the host's symmetry. Any form on an unlike site or along an unlike bond (basal instead of along c, or the reverse) wasn't strained, though it can lie close in energy and have slopes of the other sign.", "notes": ["By the search it can also take the charge -2, at which it wasn't strained.", "r²SCAN has no value for the charge +1, since its spin was shared out differently."], "host_crystal": {"space_group": "P6_3mc", "a_b_c_Å": {"HSE06": [3.073, 3.073, 10.056], "DD-r²SCAN": [3.069, 3.069, 10.048], "r²SCAN": [3.078, 3.078, 10.077], "HSEsol": [3.062, 3.062, 10.021]}, "volume_per_atom_Å3": {"HSE06": 10.28, "DD-r²SCAN": 10.25, "r²SCAN": 10.33, "HSEsol": 10.17}, "bulk_modulus_GPa": {"HSE06": 233, "DD-r²SCAN": 235, "r²SCAN": 227, "HSEsol": 238}, "elastic_constants_in_HSE06_GPa": {"C11": 528, "C12": 115, "C13": 58, "C33": 577, "C44": 171, "C66": 207}, "band_gap_eV": {"HSE06": 3.15, "DD-r²SCAN": 3.51, "r²SCAN": 2.61, "HSEsol": 3.09}, "gap_under_pressure_meV_per_GPa": {"HSE06": 2.4, "DD-r²SCAN": 3.0, "r²SCAN": 2.2, "HSEsol": 2.3, "G₀W₀": 4.4}, "dipole_to_add_per_unit_charge_for_the_conduction_band_in_HSE06_eV": [-2.6, -2.6, 6.7, 0.0, 0.0, 0.0]}, "states": [{"charge": 1, "net_spin_μB": 1, "structure_in_HSE06": {"point_group_within_0.04_Å": "1", "in_words": "One V has 4 C at 1.82 to 1.93 Å, and lies on a site of Si, which in the perfect crystal has 4 neighbours at a mean 1.88 Å. One Sc has 4 C at 2.08 to 2.16 Å and 2 Si at 3.02 Å, and lies 0.16 Å from a site of Si, which in the perfect crystal has 4 neighbours at a mean 1.88 Å. The host's other largest moves are C by 0.37 Å. The largest moments, in μB, are 0.42 on C and 0.12 on Sc.", "nearest_atoms_Å": ["V -0.80 -1.35 0.06", "Sc 0.80 1.35 -0.06", "C 0.76 -0.71 -0.62", "C -0.79 -3.17 -0.55", "C -2.36 -0.41 -0.57", "C -0.77 -1.33 1.99", "C -0.96 2.33 -0.60", "C 0.77 1.34 2.08", "C 2.60 2.40 -0.64", "Si -0.83 2.26 -2.44", "Si 2.35 2.25 -2.50"]}, "Bader_charges_and_volumes_in_HSE06": "V +1.72 e and 8.2 Å³; Sc +1.80 e and 9.3 Å³; the perfect host's C -2.87 e and 16.3 Å³; the perfect host's Si +2.87 e and 4.3 Å³", "elastic_dipole_eV": {"HSE06": [19.0, 19.6, 8.6, -0.2, 0.2, -1.5], "DD-r²SCAN": [19.6, 20.0, 8.9, -0.2, 0.1, -1.5], "HSEsol": [18.8, 19.4, 7.9, -0.2, 0.2, -1.5]}, "relaxation_volume_Å3": {"HSE06": 10.8, "DD-r²SCAN": 11.0, "HSEsol": 10.3}, "relaxation_volume_with_the_Fermi_level_at_the_conduction_band_Å3": {"HSE06": 11.2, "DD-r²SCAN": 11.5, "HSEsol": 10.7}, "slopes_of_the_formation_energy": {"meV_per_%_of_biaxial_strain": {"(0 0 1)": {"HSE06": -368, "DD-r²SCAN": -379, "HSEsol": -365}}, "meV_per_%_of_strain_under_uniaxial_stress": {"[1 0 0]": {"HSE06": -142, "DD-r²SCAN": -149, "HSEsol": -140}, "[1 1 0]": {"HSE06": -131, "DD-r²SCAN": -137, "HSEsol": -130}, "[0 1 0]": {"HSE06": -163, "DD-r²SCAN": -169, "HSEsol": -161}}}}, {"charge": 0, "net_spin_μB": 0, "structure_in_HSE06": {"point_group_within_0.1_Å": "m", "in_words": "One V has 4 C at 1.81 to 1.95 Å, and lies on a site of Si, which in the perfect crystal has 4 neighbours at a mean 1.89 Å. One Sc has 4 C at 2.09 to 2.15 Å and 2 Si at 3.03 Å, and lies on a site of Si, which in the perfect crystal has 4 neighbours at a mean 1.88 Å. The host's other largest moves are C by 0.33 Å.", "nearest_atoms_Å": ["V -0.79 0.46 -1.23", "Sc 0.79 -0.46 1.23", "C -0.98 0.57 0.57", "C -2.33 -0.49 -1.83", "C -0.74 2.27 -1.83", "C 0.84 -0.49 -1.74", "C 0.82 -2.47 0.65", "C 2.55 0.53 0.65", "C 0.81 -0.47 3.37", "Si 0.81 -2.31 -1.17", "Si 2.41 0.45 -1.17"]}, "Bader_charges_and_volumes_in_HSE06": "V +1.69 e and 8.3 Å³; Sc +1.79 e and 9.1 Å³", "elastic_dipole_eV": {"HSE06": [19.9, 19.1, 10.2, -0.4, 0.7, -0.8], "DD-r²SCAN": [20.4, 19.6, 10.6, -0.4, 0.7, -0.7], "r²SCAN": [19.8, 19.0, 10.3, -0.4, 0.6, -0.8], "HSEsol": [19.7, 18.7, 9.7, -0.4, 0.7, -0.8]}, "relaxation_volume_Å3": {"HSE06": 11.3, "DD-r²SCAN": 11.5, "r²SCAN": 11.5, "HSEsol": 10.8}, "slopes_of_the_formation_energy": {"meV_per_%_of_biaxial_strain": {"(0 0 1)": {"HSE06": -370, "DD-r²SCAN": -380, "r²SCAN": -370, "HSEsol": -364}}, "meV_per_%_of_strain_under_uniaxial_stress": {"[1 0 0], [0 1 0]": {"HSE06": -151, "DD-r²SCAN": -157, "r²SCAN": -153, "HSEsol": -149}, "[1 1 0]": {"HSE06": -136, "DD-r²SCAN": -142, "r²SCAN": -137, "HSEsol": -131}}}}, {"charge": -1, "net_spin_μB": 1, "structure_in_HSE06": {"point_group_within_0.04_Å": "1", "in_words": "One V has 4 C at 1.87 to 2.00 Å, and lies on a site of Si, which in the perfect crystal has 4 neighbours at a mean 1.88 Å. One Sc has 4 C at 2.10 to 2.14 Å and 1 Si at 3.04 Å, and lies on a site of Si, which in the perfect crystal has 4 neighbours at a mean 1.88 Å. The largest moments, in μB, are 0.95 on V.", "nearest_atoms_Å": ["V -0.77 -1.33 0.02", "Sc 0.77 1.33 -0.02", "C 0.83 -0.69 -0.67", "C -0.74 -3.20 -0.60", "C -2.38 -0.35 -0.59", "C -0.76 -1.29 2.02", "C -0.95 2.37 -0.63", "C 2.51 2.35 -0.63", "C 0.79 1.36 2.12", "Si -0.80 2.27 -2.45"]}, "Bader_charges_and_volumes_in_HSE06": "V +1.64 e and 8.6 Å³; Sc +1.80 e and 9.1 Å³", "elastic_dipole_eV": {"HSE06": [21.1, 19.5, 18.2, 0.9, -0.1, -2.4], "DD-r²SCAN": [21.6, 20.0, 18.5, 0.9, -0.1, -2.5], "r²SCAN": [20.6, 19.0, 17.8, 0.9, -0.1, -2.5], "HSEsol": [20.8, 19.3, 17.6, 0.9, -0.1, -2.4]}, "relaxation_volume_Å3": {"HSE06": 13.5, "DD-r²SCAN": 13.7, "r²SCAN": 13.5, "HSEsol": 12.9}, "relaxation_volume_with_the_Fermi_level_at_the_conduction_band_Å3": {"HSE06": 13.1, "DD-r²SCAN": 13.2, "r²SCAN": 13.2, "HSEsol": 12.6}, "slopes_of_the_formation_energy": {"meV_per_%_of_biaxial_strain": {"(0 0 1)": {"HSE06": -370, "DD-r²SCAN": -383, "r²SCAN": -365, "HSEsol": -364}}, "meV_per_%_of_strain_under_uniaxial_stress": {"[1 0 0]": {"HSE06": -156, "DD-r²SCAN": -162, "r²SCAN": -156, "HSEsol": -152}, "[1 1 0]": {"HSE06": -117, "DD-r²SCAN": -122, "r²SCAN": -115, "HSEsol": -113}, "[0 1 0]": {"HSE06": -167, "DD-r²SCAN": -173, "r²SCAN": -166, "HSEsol": -163}}}}], "levels": [{"transition": "(+1/0)", "notes": ["These charges' lowest forms are different centres, on unlike sites, along unlike axes or with their parts exchanged. So this level and its shifts hold only if the defect can move from one to the other."], "above_the_valence_band_eV": {"HSE06": 0.05, "DD-r²SCAN": 0.23, "HSEsol": 0.03}, "growth_of_its_distance_from_the_valence_band_meV_per_GPa": {"HSE06": 3, "DD-r²SCAN": 3, "HSEsol": 3}, "growth_of_its_distance_from_the_conduction_band_meV_per_GPa": {"HSE06": -1, "DD-r²SCAN": 0, "HSEsol": -1}}, {"transition": "(0/-1)", "notes": ["These charges' lowest forms are different centres, on unlike sites, along unlike axes or with their parts exchanged. So this level and its shifts hold only if the defect can move from one to the other."], "above_the_valence_band_eV": {"HSE06": 1.65, "DD-r²SCAN": 1.78, "r²SCAN": 1.51, "HSEsol": 1.72}, "growth_of_its_distance_from_the_valence_band_meV_per_GPa": {"HSE06": 14, "DD-r²SCAN": 14, "r²SCAN": 12, "HSEsol": 13}, "growth_of_its_distance_from_the_conduction_band_meV_per_GPa": {"HSE06": -12, "DD-r²SCAN": -11, "r²SCAN": -10, "HSEsol": -11}}], "agreement_of_the_methods": "Each of the defect's volumes and slopes has 3 to 4 methods. Of the 18 that aren't close to zero, they agree on every sign, and their range is a median 6% of the largest size. They agree on the order of the charges' volumes.", "series_in_HSE06": {"hydrostatic_pressure": {"volume_change_%": [-1.5, 0.0, 1.5], "pressure_GPa": [3.6, 0.0, -3.38], "band_gap_eV": [3.154, 3.146, 3.137], "charge_+1": {"change_in_formation_energy_meV": [237, 0, -233], "the_same_at_the_conduction_band_meV": [245, 0, -242], "mean_distance_from_V_to_its_4_nearest_C_Å": [1.891, 1.9, 1.908], "mean_distance_from_Sc_to_its_4_nearest_C_Å": [2.119, 2.13, 2.141]}, "charge_0": {"change_in_formation_energy_meV": [248, 0, -243], "mean_distance_from_V_to_its_4_nearest_C_Å": [1.887, 1.896, 1.904], "mean_distance_from_Sc_to_its_4_nearest_C_Å": [2.11, 2.12, 2.131]}, "charge_-1": {"change_in_formation_energy_meV": [297, 0, -291], "mean_distance_from_V_to_its_4_nearest_C_Å": [1.942, 1.952, 1.961], "mean_distance_from_Sc_to_its_4_nearest_C_Å": [2.106, 2.117, 2.128]}, "(+1/0)_between_different_centres_above_the_valence_band_eV": [0.064, 0.053, 0.043], "(0/-1)_between_different_centres_above_the_valence_band_eV": [1.696, 1.646, 1.598]}, "biaxial_strain_on_(0 0 1)": {"strain_%": [-2.0, -1.0, 0.0, 1.0, 2.0], "stress_GPa": [-13.71, -6.58, 0.0, 6.06, 11.62], "volume_change_per_unit_strain": 1.8, "band_gap_eV": [2.986, 3.073, 3.146, 3.145, 3.042], "rise_of_the_valence_top_beyond_its_mean_slope_meV": [14, 3, 0, 62, 158], "charge_+1": {"change_in_formation_energy_meV": [716, 364, 0, -314, -606], "the_same_at_the_conduction_band_meV": [556, 291, 0, -315, -709], "mean_distance_from_V_to_its_4_nearest_C_Å": [1.881, 1.89, 1.9, 1.909, 1.919], "mean_distance_from_Sc_to_its_4_nearest_C_Å": [2.101, 2.115, 2.13, 2.145, 2.16]}, "charge_0": {"change_in_formation_energy_meV": [712, 364, 0, -374, -756], "mean_distance_from_V_to_its_4_nearest_C_Å": [1.873, 1.884, 1.896, 1.907, 1.919], "mean_distance_from_Sc_to_its_4_nearest_C_Å": [2.09, 2.105, 2.12, 2.136, 2.152]}, "charge_-1": {"change_in_formation_energy_meV": [695, 359, 0, -437, -915], "mean_distance_from_V_to_its_4_nearest_C_Å": [1.931, 1.941, 1.952, 1.962, 1.973], "mean_distance_from_Sc_to_its_4_nearest_C_Å": [2.09, 2.103, 2.117, 2.131, 2.146]}, "(+1/0)_between_different_centres_above_the_valence_band_eV": [0.049, 0.052, 0.053, -0.007, -0.097], "notes": ["At +1% and +2%, (+1/0) lies in the valence band, so the charge +1 isn't stable in the gap there, though the supercell holds it."], "(0/-1)_between_different_centres_above_the_valence_band_eV": [1.629, 1.642, 1.646, 1.584, 1.487]}, "uniaxial_stress_along_[1 0 0]_unless_another_is_named": {"strain_%": [-1.0, 0.0, 1.0], "stress_GPa": [-5.12, 0.0, 4.87], "volume_change_per_unit_strain": 0.71, "band_gap_eV": [3.04, 3.146, 3.068], "rise_of_the_valence_top_beyond_its_mean_slope_meV": [55, 0, 50], "charge_+1": {"direction": ["[1 1 0]", null, "[0 1 0]"], "change_in_formation_energy_meV": [178, 0, -123], "the_same_at_the_conduction_band_meV": [72, 0, -201], "mean_distance_from_V_to_its_4_nearest_C_Å": [1.898, 1.9, 1.904], "mean_distance_from_Sc_to_its_4_nearest_C_Å": [2.124, 2.13, 2.136]}, "charge_0": {"direction": ["[1 1 0]", null, "[1 0 0]"], "change_in_formation_energy_meV": [127, 0, -159], "mean_distance_from_V_to_its_4_nearest_C_Å": [1.891, 1.896, 1.9], "mean_distance_from_Sc_to_its_4_nearest_C_Å": [2.115, 2.12, 2.127]}, "charge_-1": {"direction": ["[1 1 0]", null, "[0 1 0]"], "change_in_formation_energy_meV": [57, 0, -223], "mean_distance_from_V_to_its_4_nearest_C_Å": [1.949, 1.952, 1.957], "mean_distance_from_Sc_to_its_4_nearest_C_Å": [2.112, 2.117, 2.123]}, "(+1/0)_between_different_centres_above_the_valence_band_eV": [0.002, 0.053, 0.017], "(0/-1)_between_different_centres_above_the_valence_band_eV": [1.576, 1.646, 1.582]}}, "run_times": ["HSE06 relaxation and search for lower states of the perfect supercell, in the DFT code (400 atoms): 36 s on one H200.", "HSE06 relaxation and search for lower states, in the DFT code, 3 runs (400 atoms): 40 to 61 s each on one H100.", "HSE06 relaxations and searches for lower states under strain of the perfect supercell, in the DFT code, 4 runs (400 atoms): 63 to 113 s each on one H200.", "HSE06 relaxations and searches for lower states under strain of the perfect supercell, in the DFT code (400 atoms): 61 s on one H100.", "HSE06 relaxations and searches for lower states under strain, in the DFT code, 3 runs (400 atoms): 227 to 288 s each on one H100.", "DD-r²SCAN relaxation and search for lower states of the perfect supercell, in the DFT code (400 atoms): 45 s on one H100.", "DD-r²SCAN relaxation and search for lower states, in the DFT code, 3 runs (400 atoms): 48 to 77 s each on one H100.", "r²SCAN relaxation and search for lower states of the perfect supercell, in the DFT code (400 atoms): 122 s on 16 vCPUs (AMD EPYC).", "r²SCAN relaxation and search for lower states, in the DFT code, 3 runs (400 atoms): 277 to 585 s each on 16 vCPUs (AMD EPYC 9755, Intel Xeon 6975P-C).", "HSEsol relaxation and search for lower states of the perfect supercell, in the DFT code (400 atoms): 53 s on one H100.", "HSEsol relaxation and search for lower states, in the DFT code, 3 runs (400 atoms): 67 to 71 s each on one H100."]}